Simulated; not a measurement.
{"material": "Pa-3 PtAs₂(100) on I-42d CuBSe₂(110)", "family": "junctions of semiconductors and insulators", "design": {"substrate": "CuBSe2", "film": "PtAs2", "fit": 1}, "method": "One abrupt interface between two stoichiometric slabs in vacuum, at 0 K, with the film strained to the substrate. Indices are on the axes of each space group's standard setting. Each crystal was relaxed beforehand in r²SCAN+rVV10 in VASP. The learned potential PET-MAD ranked its faces and endings, and with D3 chose the arrangement, and but for magnetic metals and some other magnets set the film's thinning and inner displacements and each slab's far face, which DFT holds as they are. r²SCAN+rVV10 in our DFT code (PAW, 480 eV, dipole correction) relaxed up to 6 Å on each side of the interface, and the same atoms of each slab alone, for up to three pairs of endings. The values are those of the pair with the highest work of separation less the cost of its two cuts, which is the potential's less what the bare slabs gain in DFT. Band edges are those of the unstrained bulk crystals in HSE06, plus any spin–orbit shift, lined up by the atoms' potentials in each slab's middle, and followed to the interface along any field there. The spin–orbit shifts of CuBSe₂ and PtAs₂ are from r²SCAN in VASP.", "check_against_measurements": {"summary": "The valence offsets were compared with published measurements on 103 pairs, whatever face was measured, and the conduction offsets on 40, many of them derived from measured gaps. They were 0.91 and 0.93 eV off (root mean square). Half of the valence offsets were within 0.38 eV, but 19 missed by over 1 eV, and the worst by 3.9 eV. Sorted afterwards, those with a face that is said to be made neutral by a partly filled plane, or with a warning of a field, did no better than predicting no change, and those with a gap of over 6 eV were about 1.2 eV off. The work and the dipole are unchecked. About a fifth of the library was added after this comparison: most of its magnets, ordered alloys and semimetals, every crystal of over 24 atoms, and those with Pr, Nd or a noble gas.", "properties": {"valence offset": {"bar": "missed, with a mean error in a change of 0.92 eV, against a bar of 0.35 and 1.76 for predicting no change", "least_change_taken_as_resolved": "0.95 eV"}, "conduction offset": {"bar": "missed, with a mean error in a change of 0.70 eV, against a bar of 0.35 and 1.42 for predicting no change", "least_change_taken_as_resolved": "0.95 eV"}}}, "known_limit": "Our DFT code often warns that a k-mesh, which is shifted off Γ, lacks the crystal's symmetry. For 107 bulk crystals with that warning, the HSE06 gaps were within 0.1 eV of VASP's. Its effect on the slabs is untested.", "warnings": ["Nothing tests how far the two crystals would react in time, or whether this interface could be grown. Other faces, endings or oxygen contents can give very different values."], "caution": "Some of these results are doubtful; see the notes after them.", "substrate": {"formula": "CuBSe2", "space_group": "I-42d", "lattice_lengths_A": [5.273, 5.273, 9.643], "face": "(110)", "cells_in_the_ending": 1, "outer_planes_before_relaxing": "CuBSe, Se at 0.3 Å, CuBSe at 2.0 Å, Se at 2.2 Å", "on_the_relaxed_bare_face": "each element's outermost atom lies at a depth of 0.0 Å for Se, 0.9 Å for Cu and 1.1 Å for B", "hse06_gap_eV": 2.34, "r2scan_rvv10_gap_without_spin_orbit_coupling_eV": 1.66, "spin_orbit_coupling_included": true, "bare_ionisation_energy_eV": 5.45, "bare_electron_affinity_eV": 3.1}, "film": {"formula": "PtAs2", "space_group": "Pa-3", "lattice_lengths_A": [5.996, 5.996, 5.996], "face": "(100)", "cells_in_the_ending": 1, "outer_planes_before_relaxing": "As₂, Pt₂ at 0.7 Å, As₂ at 1.4 Å, As₂ at 3.0 Å", "on_the_relaxed_bare_face": "each element's outermost atom lies at a depth of 0.0 Å for As and 0.9 Å for Pt", "note": "The lattice lengths are the unstrained crystal's, and the bare levels the strained film's.", "hse06_gap_eV": 0.64, "r2scan_rvv10_gap_without_spin_orbit_coupling_eV": 0.44, "spin_orbit_coupling_included": true, "bare_ionisation_energy_eV": 5.56, "bare_electron_affinity_eV": 4.92}, "fit": "3 cells of PtAs₂(100) on 3 of CuBSe₂(110), with [010] along [1-11], in 107.9 Å² and 264 atoms; the film is strained by +4.6% and −4.4% in the plane and +0.4% along its normal", "values": {"valence_offset_eV": 0.36, "conduction_offset_eV": -1.34, "work_of_separation_J_per_m2": 0.78, "shortest_distance_across_A": 2.08, "interface_dipole_eV": 0.48, "alignment": "straddling (type I), with the lower conduction edge in PtAs₂ and the higher valence edge in PtAs₂"}, "standard_errors": {}, "definitions": {"valence_offset_eV": "The film's valence edge less the substrate's.", "conduction_offset_eV": "The film's conduction edge less the substrate's.", "work_of_separation_J_per_m2": "The energy to part the interface into two relaxed slabs, with the film still strained.", "shortest_distance_across_A": "The shortest distance between an atom of the substrate and one of the film.", "interface_dipole_eV": "How far joining raises the film's levels against the substrate's, from where a common vacuum level puts them."}, "search": ["the learned potential PET-MAD, with D3's dispersion, relaxed 32 placings, and has a work of separation of 0.93 J/m² for this one", "CuBSe₂ ends, before relaxing and in one cell of its face, in CuBSe, Se at 0.3 Å, CuBSe at 2.0 Å, Se at 2.2 Å", "PtAs₂ ends, before relaxing and in one cell of its face, in As₂, Pt₂ at 0.7 Å, As₂ at 1.4 Å, As₂ at 3.0 Å"], "other_endings": [], "bonding": "shortest distance across 2.08 Å (As–B, the film's atom first); contacts within 1.17 times their covalent radii and 0.7 Å of both atoms' shortest: As–B 1.9 per nm² at 2.08–2.14 Å, Pt–B 0.9 per nm² at 2.28 Å, As–Cu 1.9 per nm² at 2.30–2.31 Å, As–Se 1.9 per nm² at 2.37–2.48 Å, Pt–Cu 0.9 per nm² at 2.55 Å, Pt–Se 2.8 per nm² at 2.59–2.73 Å", "structure": {"cell_A": [[6.095, 0.0, 0.0], [1.496, 17.698, 0.0], [0.0, 0.0, 56.0]], "symbols": "Se Cu B Se Se Cu B Se Se Cu B Se Se Cu B Se Se Cu B Se Se Cu B Se Se Cu B Se Se Cu B Se Se Cu B Se Se Cu B Se Se Cu B Se Se Cu B Se Se Cu B Se Se Cu B Se Se Cu B Se Se Cu B Se Se Cu B Se Se Cu B Se Se Cu B Se Se Cu B Se Se Cu B Se Se Cu B Se Se Cu B Se Se Cu B Se Se Cu B Se Se Cu B Se Se Cu B Se Se Cu B Se Se Cu B Se Se Cu B Se As As Pt Pt As As As As Pt Pt As As As As Pt Pt As As As As Pt Pt As As As As Pt Pt As As As As Pt Pt As As As As Pt Pt As As As As Pt Pt As As As As Pt Pt As As As As Pt Pt As As As As Pt Pt As As As As Pt Pt As As As As Pt Pt As As As As Pt Pt As As As As Pt Pt As As As As Pt Pt As As As As Pt Pt As As As As Pt Pt As As As As Pt Pt As As As As Pt Pt As As As As Pt Pt As As As As Pt Pt As As As As Pt Pt As As As As Pt Pt As As", "substrate_atoms": 120, "positions_from_the_learned_potential_A": [[5.23, 0.95, 7.22], [4.92, 17.51, 8.15], [5.56, 2.56, 8.22], [1.32, 3.39, 7.87], [4.34, 3.62, 9.41], [5.97, 0.22, 9.38], [2.36, 2.94, 9.59], [2.18, 0.87, 9.8], [1.47, 3.82, 11.29], [5.36, 2.96, 11.47], [4.54, 17.69, 11.47], [5.03, 0.61, 11.61], [1.99, 0.6, 13.15], [2.28, 2.95, 13.32], [6.1, 0.0, 13.32], [4.48, 3.82, 13.49], [5.25, 0.87, 15.01], [3.05, 0.0, 15.19], [5.33, 2.95, 15.19], [1.22, 3.55, 15.36], [4.27, 3.55, 16.88], [6.1, 0.0, 17.05], [2.28, 2.95, 17.05], [2.2, 0.87, 17.22], [1.43, 3.82, 18.74], [5.33, 2.95, 18.91], [3.05, 0.0, 18.91], [5.04, 0.6, 19.09], [2.01, 0.61, 20.56], [2.46, 2.97, 20.71], [1.52, 17.68, 20.73], [4.67, 3.81, 21.01], [5.4, 0.84, 22.44], [4.65, 17.59, 22.45], [5.66, 2.92, 22.68], [1.58, 3.45, 22.88], [4.77, 3.49, 24.42], [0.56, 0.01, 24.23], [2.83, 2.79, 24.55], [2.86, 0.77, 24.62], [3.7, 6.85, 7.22], [1.89, 5.71, 8.15], [4.03, 8.46, 8.22], [5.88, 9.29, 7.87], [2.8, 9.52, 9.41], [4.43, 6.12, 9.38], [0.83, 8.84, 9.59], [0.65, 6.77, 9.8], [6.03, 9.72, 11.29], [3.83, 8.86, 11.47], [1.51, 5.89, 11.47], [3.5, 6.51, 11.61], [6.55, 6.5, 13.15], [6.84, 8.85, 13.32], [4.56, 5.9, 13.32], [2.95, 9.72, 13.49], [3.71, 6.77, 15.01], [1.51, 5.9, 15.19], [3.8, 8.85, 15.19], [5.78, 9.45, 15.36], [2.74, 9.45, 16.88], [4.56, 5.9, 17.05], [6.84, 8.85, 17.05], [0.67, 6.77, 17.22], [6.0, 9.72, 18.74], [3.8, 8.85, 18.91], [1.51, 5.9, 18.91], [3.5, 6.5, 19.09], [6.57, 6.54, 20.6], [6.79, 8.89, 20.88], [4.62, 5.88, 20.78], [2.91, 9.72, 20.96], [3.74, 6.74, 22.46], [1.6, 5.76, 22.51], [3.83, 8.81, 22.6], [5.72, 9.5, 22.97], [2.62, 9.39, 24.2], [4.35, 5.87, 24.63], [6.71, 8.69, 24.7], [6.57, 6.69, 24.34], [2.16, 12.75, 7.22], [6.46, 11.61, 8.15], [2.5, 14.36, 8.22], [4.35, 15.19, 7.87], [7.37, 15.42, 9.41], [2.9, 12.02, 9.38], [5.39, 14.74, 9.59], [5.21, 12.67, 9.8], [4.5, 15.62, 11.29], [2.3, 14.76, 11.47], [6.07, 11.79, 11.47], [1.97, 12.4, 11.61], [5.02, 12.4, 13.15], [5.31, 14.75, 13.32], [3.03, 11.8, 13.32], [1.41, 15.62, 13.49], [2.18, 12.67, 15.01], [6.08, 11.8, 15.19], [2.26, 14.75, 15.19], [4.25, 15.35, 15.36], [7.3, 15.35, 16.88], [3.03, 11.8, 17.05], [5.31, 14.75, 17.05], [5.23, 12.67, 17.22], [4.46, 15.62, 18.74], [2.26, 14.75, 18.91], [6.08, 11.8, 18.91], [1.97, 12.4, 19.09], [4.94, 12.42, 20.61], [5.15, 14.78, 20.85], [2.96, 11.81, 20.79], [7.38, 15.61, 20.95], [1.95, 12.69, 22.42], [5.87, 11.81, 22.68], [2.01, 14.75, 22.7], [3.97, 15.34, 22.86], [6.91, 15.39, 24.46], [2.83, 11.77, 24.34], [4.82, 14.65, 24.59], [5.01, 12.64, 24.73], [6.03, 9.61, 48.74], [4.32, 6.61, 48.78], [3.82, 8.83, 47.95], [6.49, 5.87, 47.95], [1.4, 8.14, 47.49], [3.27, 11.16, 47.47], [6.32, 11.1, 45.75], [4.46, 8.11, 45.73], [3.51, 5.86, 45.08], [6.82, 8.8, 45.08], [1.23, 6.52, 44.37], [3.06, 9.52, 44.38], [6.12, 9.5, 42.78], [4.26, 6.51, 42.79], [3.77, 8.82, 42.08], [6.57, 5.87, 42.08], [1.41, 8.14, 41.37], [3.27, 11.13, 41.36], [6.32, 11.13, 39.78], [4.45, 8.14, 39.77], [3.52, 5.87, 39.07], [6.81, 8.82, 39.07], [1.22, 6.51, 38.35], [3.08, 9.5, 38.36], [6.12, 9.5, 36.76], [4.26, 6.51, 36.77], [3.77, 8.82, 36.06], [6.57, 5.87, 36.06], [1.41, 8.14, 35.35], [3.27, 11.13, 35.34], [6.32, 11.13, 33.76], [4.45, 8.14, 33.75], [3.52, 5.87, 33.05], [6.81, 8.82, 33.05], [1.22, 6.51, 32.33], [3.08, 9.5, 32.35], [6.13, 9.53, 30.74], [4.24, 6.52, 30.76], [3.78, 8.81, 30.01], [6.54, 5.87, 30.05], [1.39, 8.15, 29.36], [3.31, 11.14, 29.37], [6.38, 11.12, 27.7], [4.54, 7.99, 27.66], [3.52, 5.79, 27.06], [0.76, 8.82, 26.99], [1.32, 6.52, 26.55], [3.09, 9.57, 26.62], [6.53, 15.51, 48.74], [4.82, 12.51, 48.78], [4.32, 14.73, 47.95], [6.99, 11.77, 47.95], [1.89, 14.04, 47.49], [3.77, 17.06, 47.47], [6.81, 17.0, 45.75], [4.96, 14.01, 45.73], [4.01, 11.76, 45.08], [7.32, 14.7, 45.08], [1.73, 12.42, 44.37], [3.56, 15.42, 44.38], [6.62, 15.4, 42.78], [4.76, 12.41, 42.79], [4.26, 14.72, 42.08], [7.06, 11.77, 42.08], [1.9, 14.04, 41.37], [3.77, 17.03, 41.36], [6.82, 17.03, 39.78], [4.95, 14.04, 39.77], [4.02, 11.77, 39.07], [7.31, 14.72, 39.07], [1.71, 12.41, 38.35], [3.58, 15.4, 38.36], [6.62, 15.4, 36.76], [4.76, 12.41, 36.77], [4.26, 14.72, 36.06], [7.06, 11.77, 36.06], [1.9, 14.04, 35.35], [3.77, 17.03, 35.34], [6.82, 17.03, 33.76], [4.95, 14.04, 33.75], [4.02, 11.77, 33.05], [7.31, 14.72, 33.05], [1.71, 12.41, 32.33], [3.58, 15.4, 32.35], [6.64, 15.41, 30.74], [4.8, 12.43, 30.77], [4.3, 14.72, 30.05], [1.0, 11.77, 30.03], [1.93, 14.03, 29.33], [3.77, 17.01, 29.37], [6.76, 16.95, 27.78], [5.06, 14.02, 27.79], [4.06, 11.8, 27.13], [1.34, 14.69, 27.02], [1.77, 12.43, 26.31], [3.79, 15.39, 26.33], [5.54, 3.72, 48.74], [3.82, 0.72, 48.78], [3.32, 2.93, 47.95], [7.49, 17.67, 47.95], [0.9, 2.25, 47.49], [2.77, 5.26, 47.47], [5.82, 5.2, 45.75], [3.96, 2.21, 45.73], [4.51, 17.66, 45.08], [6.32, 2.9, 45.08], [0.73, 0.62, 44.37], [2.57, 3.62, 44.38], [5.63, 3.6, 42.78], [3.76, 0.61, 42.79], [3.27, 2.92, 42.08], [7.56, 17.67, 42.08], [0.91, 2.24, 41.37], [2.77, 5.23, 41.36], [5.82, 5.23, 39.78], [3.96, 2.24, 39.77], [4.52, 17.67, 39.07], [6.31, 2.92, 39.07], [0.72, 0.61, 38.35], [2.58, 3.6, 38.36], [5.63, 3.6, 36.76], [3.76, 0.61, 36.77], [3.27, 2.92, 36.06], [7.56, 17.67, 36.06], [0.91, 2.24, 35.35], [2.77, 5.23, 35.34], [5.82, 5.23, 33.76], [3.96, 2.24, 33.75], [4.52, 17.67, 33.05], [6.31, 2.92, 33.05], [0.72, 0.61, 32.33], [2.58, 3.6, 32.35], [5.59, 3.63, 30.76], [3.75, 0.62, 30.76], [3.24, 2.91, 30.06], [7.54, 17.65, 30.06], [0.86, 2.22, 29.39], [2.76, 5.21, 29.38], [5.77, 5.16, 27.75], [3.87, 2.19, 27.75], [4.43, 17.66, 27.1], [6.23, 2.87, 27.13], [0.6, 0.6, 26.47], [2.42, 3.59, 26.42]], "relaxed_positions_A": [[5.23, 0.95, 7.22], [4.92, 17.51, 8.15], [5.56, 2.56, 8.22], [1.32, 3.39, 7.87], [4.34, 3.62, 9.41], [5.97, 0.22, 9.38], [2.36, 2.94, 9.59], [2.18, 0.87, 9.8], [1.47, 3.82, 11.29], [5.36, 2.96, 11.47], [4.54, 17.69, 11.47], [5.03, 0.61, 11.61], [1.99, 0.6, 13.15], [2.28, 2.95, 13.32], [6.1, 0.0, 13.32], [4.48, 3.82, 13.49], [5.25, 0.87, 15.01], [3.05, 0.0, 15.19], [5.33, 2.95, 15.19], [1.22, 3.55, 15.36], [4.27, 3.55, 16.88], [6.1, 0.0, 17.05], [2.28, 2.95, 17.05], [2.2, 0.87, 17.22], [1.43, 3.82, 18.74], [5.33, 2.95, 18.91], [3.05, 0.0, 18.91], [5.04, 0.6, 19.09], [2.01, 0.6, 20.56], [2.46, 2.97, 20.72], [1.52, 17.68, 20.74], [4.67, 3.81, 21.01], [5.4, 0.85, 22.44], [4.61, 17.58, 22.48], [5.66, 2.93, 22.68], [1.59, 3.44, 22.88], [4.76, 3.55, 24.39], [0.58, 0.04, 24.23], [2.85, 2.8, 24.56], [2.99, 0.78, 24.66], [3.7, 6.85, 7.22], [1.89, 5.71, 8.15], [4.03, 8.46, 8.22], [5.88, 9.29, 7.87], [2.8, 9.52, 9.41], [4.43, 6.12, 9.38], [0.83, 8.84, 9.59], [0.65, 6.77, 9.8], [6.03, 9.72, 11.29], [3.83, 8.86, 11.47], [1.51, 5.89, 11.47], [3.5, 6.51, 11.61], [6.55, 6.5, 13.15], [6.84, 8.85, 13.32], [4.56, 5.9, 13.32], [2.95, 9.72, 13.49], [3.71, 6.77, 15.01], [1.51, 5.9, 15.19], [3.8, 8.85, 15.19], [5.78, 9.45, 15.36], [2.74, 9.45, 16.88], [4.56, 5.9, 17.05], [6.84, 8.85, 17.05], [0.67, 6.77, 17.22], [6.0, 9.72, 18.74], [3.8, 8.85, 18.91], [1.51, 5.9, 18.91], [3.5, 6.5, 19.09], [6.58, 6.54, 20.6], [6.79, 8.9, 20.88], [4.62, 5.88, 20.78], [2.92, 9.72, 20.96], [3.74, 6.74, 22.47], [1.61, 5.76, 22.52], [3.85, 8.81, 22.61], [5.74, 9.48, 22.98], [2.62, 9.4, 24.21], [4.35, 5.93, 24.67], [6.74, 8.67, 24.74], [6.59, 6.69, 24.35], [2.16, 12.75, 7.22], [6.46, 11.61, 8.15], [2.5, 14.36, 8.22], [4.35, 15.19, 7.87], [7.37, 15.42, 9.41], [2.9, 12.02, 9.38], [5.39, 14.74, 9.59], [5.21, 12.67, 9.8], [4.5, 15.62, 11.29], [2.3, 14.76, 11.47], [6.07, 11.79, 11.47], [1.97, 12.4, 11.61], [5.02, 12.4, 13.15], [5.31, 14.75, 13.32], [3.03, 11.8, 13.32], [1.41, 15.62, 13.49], [2.18, 12.67, 15.01], [6.08, 11.8, 15.19], [2.26, 14.75, 15.19], [4.25, 15.35, 15.36], [7.3, 15.35, 16.88], [3.03, 11.8, 17.05], [5.31, 14.75, 17.05], [5.23, 12.67, 17.22], [4.46, 15.62, 18.74], [2.26, 14.75, 18.91], [6.08, 11.8, 18.91], [1.97, 12.4, 19.09], [4.95, 12.42, 20.62], [5.15, 14.78, 20.86], [2.97, 11.81, 20.78], [7.38, 15.62, 20.96], [1.94, 12.69, 22.39], [5.85, 11.8, 22.71], [2.01, 14.74, 22.71], [3.97, 15.31, 22.87], [6.91, 15.39, 24.47], [2.76, 11.76, 24.32], [4.79, 14.63, 24.61], [4.96, 12.62, 24.76], [6.04, 9.61, 48.76], [4.32, 6.61, 48.8], [3.82, 8.82, 47.97], [6.49, 5.86, 47.97], [1.4, 8.14, 47.51], [3.27, 11.15, 47.49], [6.32, 11.09, 45.77], [4.46, 8.11, 45.76], [3.51, 5.85, 45.1], [6.82, 8.79, 45.1], [1.23, 6.51, 44.4], [3.07, 9.51, 44.41], [6.13, 9.49, 42.8], [4.26, 6.5, 42.81], [3.77, 8.81, 42.1], [6.57, 5.86, 42.1], [1.41, 8.13, 41.39], [3.27, 11.12, 41.38], [6.32, 11.13, 39.8], [4.46, 8.13, 39.79], [3.52, 5.86, 39.09], [6.82, 8.81, 39.09], [1.22, 6.5, 38.37], [3.08, 9.5, 38.38], [6.13, 9.49, 36.78], [4.26, 6.5, 36.79], [3.77, 8.81, 36.08], [6.57, 5.86, 36.08], [1.41, 8.13, 35.37], [3.27, 11.12, 35.36], [6.32, 11.13, 33.78], [4.46, 8.13, 33.77], [3.52, 5.86, 33.07], [6.82, 8.81, 33.07], [1.22, 6.5, 32.35], [3.08, 9.5, 32.37], [6.14, 9.51, 30.76], [4.25, 6.51, 30.78], [3.78, 8.8, 30.03], [6.55, 5.86, 30.08], [1.41, 8.12, 29.39], [3.31, 11.12, 29.38], [6.41, 11.12, 27.71], [4.55, 8.0, 27.64], [3.53, 5.81, 27.08], [0.78, 8.82, 27.01], [1.35, 6.53, 26.56], [3.09, 9.59, 26.64], [6.54, 15.51, 48.76], [4.82, 12.51, 48.8], [4.32, 14.72, 47.97], [6.99, 11.76, 47.97], [1.9, 14.04, 47.51], [3.77, 17.05, 47.49], [6.82, 16.99, 45.77], [4.96, 14.01, 45.76], [4.01, 11.75, 45.1], [7.32, 14.69, 45.1], [1.73, 12.41, 44.4], [3.57, 15.41, 44.41], [6.63, 15.39, 42.8], [4.76, 12.4, 42.81], [4.27, 14.71, 42.1], [7.07, 11.76, 42.1], [1.91, 14.03, 41.39], [3.77, 17.02, 41.38], [6.82, 17.02, 39.8], [4.96, 14.03, 39.79], [4.02, 11.76, 39.09], [7.32, 14.71, 39.09], [1.72, 12.4, 38.37], [3.58, 15.39, 38.38], [6.63, 15.39, 36.78], [4.76, 12.4, 36.79], [4.27, 14.71, 36.08], [7.07, 11.76, 36.08], [1.91, 14.03, 35.37], [3.77, 17.02, 35.36], [6.82, 17.02, 33.78], [4.96, 14.03, 33.77], [4.02, 11.76, 33.07], [7.32, 14.71, 33.07], [1.72, 12.4, 32.35], [3.58, 15.39, 32.37], [6.64, 15.4, 30.76], [4.8, 12.41, 30.79], [4.3, 14.71, 30.06], [1.0, 11.75, 30.04], [1.93, 14.01, 29.35], [3.76, 17.0, 29.38], [6.77, 16.96, 27.78], [5.07, 14.03, 27.79], [4.09, 11.8, 27.16], [1.35, 14.69, 27.05], [1.81, 12.44, 26.32], [3.78, 15.4, 26.33], [5.54, 3.71, 48.76], [3.82, 0.71, 48.8], [3.32, 2.92, 47.97], [7.49, 17.66, 47.97], [0.9, 2.24, 47.51], [2.77, 5.25, 47.49], [5.82, 5.19, 45.77], [3.96, 2.21, 45.76], [4.51, 17.65, 45.1], [6.32, 2.89, 45.1], [0.73, 0.61, 44.4], [2.57, 3.61, 44.41], [5.63, 3.59, 42.8], [3.77, 0.6, 42.81], [3.27, 2.91, 42.1], [7.57, 17.66, 42.1], [0.91, 2.23, 41.39], [2.78, 5.23, 41.38], [5.82, 5.23, 39.8], [3.96, 2.23, 39.79], [4.52, 17.66, 39.09], [6.32, 2.92, 39.09], [0.72, 0.6, 38.37], [2.58, 3.6, 38.38], [5.63, 3.59, 36.78], [3.77, 0.6, 36.79], [3.27, 2.91, 36.08], [7.57, 17.66, 36.08], [0.91, 2.23, 35.37], [2.78, 5.23, 35.36], [5.82, 5.23, 33.78], [3.96, 2.23, 33.77], [4.52, 17.66, 33.07], [6.32, 2.92, 33.07], [0.72, 0.6, 32.35], [2.58, 3.6, 32.37], [5.59, 3.62, 30.77], [3.75, 0.6, 30.78], [3.23, 2.9, 30.08], [7.54, 17.63, 30.08], [0.86, 2.2, 29.41], [2.76, 5.2, 29.39], [5.79, 5.18, 27.76], [3.86, 2.21, 27.77], [4.43, 17.67, 27.12], [6.23, 2.87, 27.17], [0.61, 0.62, 26.45], [2.42, 3.61, 26.42]], "largest_force_eV_per_A": 0.023}, "notes_on_the_results": {"warnings": ["Alone, the slab of PtAs₂ has states deep in its gap, as a face that isn't fully reconstructed does. Its bare levels, the dipole and the work may therefore be far from a real surface's, and so may the line-up where the crystals hardly bond.", "The joined cell has next to no gap in r²SCAN, so the offsets depend on how the states there are filled.", "The comparison with measurements had no search of the whole zone, and took every spin–orbit shift from r²SCAN, so it doesn't test how the edges of PtAs₂ are found here."]}, "run_times": ["structure search with the learned potential PET-MAD and D3 (264 atoms): 643 s on 16 vCPUs (AMD EPYC).", "r²SCAN+rVV10 potentials and edges of a bulk crystal in our DFT code, 2 runs (8 to 12 atoms): 6 to 9 s each on 16 vCPUs (AMD EPYC).", "HSE06 band edges of a bulk crystal in our DFT code, 2 runs (8 to 12 atoms): 10 to 15 s each on 16 vCPUs (AMD EPYC).", "r²SCAN+rVV10 relaxation of a slab in our DFT code, 3 runs (120 to 264 atoms): 213 to 3,313 s each on 16 vCPUs (AMD EPYC, Intel Xeon).", "r²SCAN+rVV10 single point of a slab in our DFT code, 3 runs (120 to 264 atoms): 111 to 1,308 s each on 16 vCPUs (AMD EPYC, Intel Xeon).", "HSE06 band edges of CuBSe₂, at listed points and over the zone, in our DFT code (8 atoms): 20 s on 16 vCPUs (Intel Xeon).", "HSE06 band edges of PtAs₂, at listed points and over the zone, in our DFT code (12 atoms): 17 s on 16 vCPUs (AMD EPYC)."]}